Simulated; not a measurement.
{"formula": "Ca2MoN3", "space_group": "P-1", "property": "elastic stiffness", "method": {"name": "r²SCAN, from the stresses under strains of about 1% with the atoms relaxed, at 0 K", "program": "dft", "known_error": "In our tests of r²SCAN on semiconductors and insulators without moments, the bulk modulus was typically 6% from the measured one (167 crystals), and the shear modulus 4%, mostly too high (57)."}, "notes": ["The constants are the independent ones, in Voigt's notation, with x along a and y in the plane of a and b.", "The first three moduli are a polycrystal's, as Hill's means of Reuss's and Voigt's bounds, and they give the sound speeds and the Debye temperature. The hydrostatic bulk modulus is a single crystal's, in the limit of zero pressure. The minimum conductivity is Cahill's estimate of what vibrations alone would carry in the same solid fully disordered, at high temperature, and isn't the crystal's.", "An elastically stable crystal can still have unstable vibrations.", "The remaining notes are on the crystal's structure and ground state.", "The gap in r²SCAN is typically 20 to 30% too narrow, by our tests."], "caution": "The crystal's structure or ground state is in some doubt; see the notes after the results.", "values": {"bulk_modulus_GPa": 98.2, "shear_modulus_GPa": 42.4, "young_modulus_GPa": 111, "poisson_ratio": 0.31, "elastically_stable": true, "elastic_constants_GPa": {"C11": 133, "C12": 65.6, "C13": 59.9, "C22": 200, "C23": 76.1, "C33": 167, "C44": 50.8, "C55": 29.3, "C66": 49.1, "C14": -0.3, "C15": -5.4, "C16": -9.6, "C24": -6.5, "C25": -7.4, "C26": 3.5, "C34": 16.8, "C35": 10.7, "C36": 6.3, "C45": 1.7, "C46": -4.3, "C56": -7.1}, "density_g_per_cm3": 4.01, "hydrostatic_bulk_modulus_GPa": 96.1, "bulk_modulus_bounds_GPa": [96.1, 100], "shear_modulus_bounds_GPa": [39.0, 45.8], "universal_anisotropy_index": 0.91, "bulk_over_shear_modulus": 2.32, "young_moduli_along_x_y_z_GPa": [96.5, 146, 110], "linear_compressibilities_along_x_y_z_per_TPa": [5.09, 2.08, 3.24], "longitudinal_sound_speed_km_per_s": 6.21, "transverse_sound_speed_km_per_s": 3.25, "mean_sound_speed_km_per_s": 3.64, "debye_temperature_K": 438, "minimum_lattice_thermal_conductivity_W_per_m_K": 1.2}, "structure": {"cell": {"a": 5.768, "b": 5.921, "c": 6.493, "alpha": 72.14, "beta": 67.89, "gamma": 63.08}, "sites": [["Ca", "2i", 0.0857, 0.1948, 0.1894], ["Ca", "2i", 0.3467, 0.5578, 0.2895], ["Mo", "2i", 0.3452, 0.0625, 0.6983], ["N", "2i", 0.0759, 0.3751, 0.7604], ["N", "2i", 0.3121, 0.8823, 0.4941], ["N", "2i", 0.4267, 0.8179, 0.9359]], "relaxed_in": "r²SCAN", "starting_structure": "a guess, made by putting other elements into another crystal's structure, and relaxing or resizing it with learned potentials"}, "ground_state": {"method": "r²SCAN", "program": "dft", "energy_above_hull_meV_per_atom": 68, "magnetic_order": "none"}, "notes_on_the_results": {"notes": ["The remaining notes are on the crystal's structure and ground state.", "Learned potentials relaxed some other structures of this formula and put them higher, and DFT didn't calculate them, so one may still be lower."]}, "run_times": {"this_property": ["r²SCAN relaxation in a fixed cell for the elastic constants, 13 runs (12 atoms, 100 k-points): from 14 s to 28 s (both of those: 6 steps) on 16 vCPUs (Intel Xeon), summing to 4.2 min."]}}